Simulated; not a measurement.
{"formula": "Sr2SiSe4", "space_group": "Pnma", "property": "Bader charges", "method": {"name": "r²SCAN+rVV10, with Bader's analysis of the density", "program": "our DFT code", "known_error": "In our tests on over 100 crystals, our DFT code's and VASP's mean charges of an element differed by 0.01 e in the median, and by about 0.3 e at most, in perchlorates, where our DFT code's match a calculation with all the electrons."}, "notes": ["A Bader charge is not an oxidation state: in a salt it's usually smaller, and in an alloy it also counts how the atoms share the space.", "Our own script averages the atoms' charges, and gives any maximum of the density on a bond between two like atoms of a non-metal or metalloid to those atoms.", "The remaining notes are on the crystal's structure and ground state.", "The gap in r²SCAN+rVV10 is typically 20 to 30% too narrow, by our tests."], "values": {"mean_charges_e": {"Sr": 1.54, "Si": 2.27, "Se": -1.34}, "mean_basin_volumes_Å3": {"Sr": 20.3, "Si": 8.4, "Se": 42.2}}, "structure": {"cell": {"a": 14.373, "b": 9.126, "c": 6.688}, "sites": [["Sr", "4a", 0, 0, 0], ["Sr", "4c", 0.2228, 0.25, 0.463], ["Si", "4c", 0.4043, 0.25, 0.8998], ["Se", "4c", 0.0522, 0.25, 0.726], ["Se", "4c", 0.4117, 0.25, 0.2377], ["Se", "8d", 0.1734, 0.553, 0.2711]], "relaxed_in": "r²SCAN+rVV10", "starting_structure": "a guess, made by putting other elements into another crystal's structure, and relaxing or resizing it with learned potentials"}, "ground_state": {"method": "r²SCAN+rVV10", "program": "our DFT code", "energy_above_hull_meV_per_atom": 40, "magnetic_order": "none"}, "notes_on_the_results": {"notes": ["The remaining notes are on the crystal's structure and ground state.", "The crystal lies 40 meV per atom above another structure of this formula, one from our own calculations in space group P2_1."]}, "run_times": {"this_property": ["Our DFT code, r²SCAN+rVV10 single point with Bader charges (28 atoms, 48 k-points): 42 s on 16 vCPUs (Intel Xeon)."]}}